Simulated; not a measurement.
{"property": "wetting of a surface by a metal: the energies of its first pseudomorphic layers", "metal": "Cu", "substrate": "bare TiN(100)", "series": ["Whole layers on bare TiN(100), by the metal", "Whole layers of Cu, by the substrate"], "slab": "The slab was cut from the bulk crystal, with 8 atomic layers. The lowest 2 are held at the bulk's places. Its cell has 16 atoms. ", "method": "Plane-wave PAW DFT, with a dipole correction, a 16×16 k-mesh shifted off Γ and 0.15 eV of Gaussian smearing, from which the energies are extrapolated to none. r²SCAN+rVV10 (cutoff 510 eV) chose the structures. PBEsol (510 eV), rev-vdW-DF2 (510 eV) and RPBE (510 eV) relaxed those again wherever they give a value, with no wider search. All are on r²SCAN+rVV10's lattice. In the DFT code each final energy had a search for lower electronic states with collinear spins, which doesn't try every magnetic order. There is no spin–orbit, zero-point or thermal term, and no vibrations were calculated. The free atom is in each method's lowest state, which needn't be the real atom's.", "search": "Each layer has one atom in the face's smallest cell. It was relaxed from several symmetric places on each of the lowest stacks so far. Each method then relaxed the best again from a shifted start with no symmetry, while the other places may be saddles. The face's smallest cell allows nothing with a longer period, such as a slightly denser or looser layer, a dislocation, a ripple, or an alloy or antiferromagnetic order within a layer, any of which could lie lower. The clean face is unreconstructed too, which favours wetting where the real one reconstructs.", "definitions": "A layer's energy is the best stack's with it less the best without it, for each atom, over the unstrained bulk metal. If the first is negative, a whole layer is lower than large islands on this bare surface, so the metal wets it in equilibrium. If it's positive, this pseudomorphic layer alone doesn't wet.", "known_errors": "This method missed our own mark against measurements. In r²SCAN+rVV10 the first layer's sign gave the observed growth in 29 of 35 pairs, and wrongly said 'wets' in 1 and 'does not wet' in 5, while guessing that metals alone are wetted gets 29. Most of the latter misses are cobalt's. Real growth needn't be in equilibrium, and no nitride or carbide was among those pairs. On twelve of their own faces, metals' layers, which should be zero, were within 0.04 eV of it (about 1% of their cohesive energies). The smallest cell can hold a layer that isn't stable. ", "layers'_energies_over_the_bulk_metal_eV": {"layer 1": {"r²SCAN+rVV10": 1.1, "PBEsol": 1.07, "rev-vdW-DF2": 0.94, "RPBE": 0.95}, "layer 2": {"r²SCAN+rVV10": -0.25, "PBEsol": -0.24, "rev-vdW-DF2": -0.22, "RPBE": -0.18}, "layer 3": {"r²SCAN+rVV10": 0.09, "PBEsol": 0.09, "rev-vdW-DF2": 0.06, "RPBE": 0.03}}, "agreement_on_the_sign": {"layer 1": "all 4 methods agree", "layer 2": "all 4 methods agree", "layer 3": "too close to tell, as a value is within 0.04 eV of zero"}, "first_layer's_change_of_the_surface_energy_J_per_m2": {"r²SCAN+rVV10": 1.97, "PBEsol": 1.92, "rev-vdW-DF2": 1.68, "RPBE": 1.7}, "first_layer's_binding_against_free_atoms_eV": {"r²SCAN+rVV10": 3.04, "PBEsol": 3.01, "rev-vdW-DF2": 2.66, "RPBE": 2.09}, "free_atom's_unpaired_electrons": {"r²SCAN+rVV10": 1.0, "PBEsol": 1.0, "rev-vdW-DF2": 1.0, "RPBE": 1.0}, "bulk_metal_cohesive_energy_eV": {"r²SCAN+rVV10": 4.14, "PBEsol": 4.08, "rev-vdW-DF2": 3.6, "RPBE": 3.04}, "in_r²SCAN+rVV10": {"surface_cell_ang": [[2.485, -1.657], [1.657, 2.485]], "bulk_metal": "fcc, with a = 3.561 Å", "principal_strains_of_the_layers_percent": {"against its own fcc (100)": [18.6, 18.6], "against bcc (100) at the same volume per atom": [5.7, 5.7]}, "clean_slab": {"work_function_eV": 2.85}, "with 1 layer": {"neighbours_beneath_from_the_first_layer_up": ["1 N at 1.95 Å, and straight above N at a depth of 1.95 Å"], "top_layer's_other_places_over_this_one_eV": {"2 Ti at 2.71 Å and 2 N at 2.72 Å": 0.44, "1 Ti at 2.59 Å, and straight above Ti at a depth of 2.59 Å": 0.6}, "bader_charges_from_the_first_layer_up_e": [-0.02], "Hirshfeld_moments_from_the_first_layer_up_muB": [0.0], "top_layer's_d_band_centre_within_-10_to_8_eV_of_the_Fermi_level_eV": -2.34, "work_function_eV": 5.01, "atoms_ang": ["Ti 0.000 0.000 2.000", "N 2.071 0.414 2.000", "N 0.000 0.000 4.112", "Ti 2.071 0.414 4.112", "Ti 0.002 -0.002 6.234", "N 2.074 0.413 6.229", "N 0.004 -0.003 8.326", "Ti 2.076 0.411 8.357", "Ti 0.006 -0.004 10.435", "N 2.077 0.410 10.463", "N 0.008 -0.005 12.556", "Ti 2.079 0.409 12.560", "Ti 0.009 -0.006 14.670", "N 2.080 0.408 14.698", "Ti 2.080 0.408 16.764", "N 0.009 -0.006 16.770", "Cu 0.009 -0.006 18.723"]}, "with 2 layers": {"neighbours_beneath_from_the_first_layer_up": ["1 N at 1.95 Å, and straight above N at a depth of 1.95 Å", "4 Cu at 2.40 Å, and straight above Ti at a depth of 3.09 Å"], "bader_charges_from_the_first_layer_up_e": [0.01, -0.05], "Hirshfeld_moments_from_the_first_layer_up_muB": [0.0, 0.0], "top_layer's_d_band_centre_within_-10_to_8_eV_of_the_Fermi_level_eV": -2.35, "work_function_eV": 4.01, "atoms_ang": ["Ti 0.000 0.000 2.000", "N 2.071 0.414 2.000", "N 0.000 0.000 4.112", "Ti 2.071 0.414 4.112", "Ti 0.000 0.000 6.227", "N 2.072 0.414 6.231", "N 0.001 0.000 8.324", "Ti 2.072 0.414 8.357", "Ti 0.001 -0.001 10.438", "N 2.072 0.414 10.456", "N 0.001 -0.001 12.560", "Ti 2.072 0.413 12.543", "Ti 0.002 -0.001 14.666", "N 2.073 0.413 14.690", "Ti 2.073 0.413 16.744", "N 0.002 -0.001 16.750", "Cu 0.002 -0.001 18.704", "Cu 2.073 0.413 19.838"]}, "with 3 layers": {"neighbours_beneath_from_the_first_layer_up": ["1 N at 1.95 Å, and straight above N at a depth of 1.95 Å", "4 Cu at 2.47 Å, and straight above Ti at a depth of 3.20 Å", "4 Cu at 2.45 Å and 1 Cu at 2.52 Å, and straight above Cu at a depth of 2.52 Å"], "bader_charges_from_the_first_layer_up_e": [0.02, -0.07, -0.01], "Hirshfeld_moments_from_the_first_layer_up_muB": [0.0, 0.0, 0.0], "top_layer's_d_band_centre_within_-10_to_8_eV_of_the_Fermi_level_eV": -2.24, "work_function_eV": 4.53, "atoms_ang": ["Ti 0.000 0.000 2.000", "N 2.071 0.414 2.000", "N 0.000 0.000 4.112", "Ti 2.071 0.414 4.112", "Ti 0.001 0.000 6.229", "N 2.072 0.414 6.230", "N 0.002 0.000 8.327", "Ti 2.073 0.414 8.355", "Ti 0.003 0.000 10.444", "N 2.074 0.415 10.454", "N 0.003 0.001 12.562", "Ti 2.074 0.415 12.543", "Ti 0.004 0.001 14.666", "N 2.075 0.415 14.697", "Ti 2.076 0.415 16.780", "N 0.004 0.001 16.746", "Cu 0.007 0.000 18.698", "Cu 2.078 0.415 19.982", "Cu 4.150 0.829 21.219"]}}, "run_times": ["r²SCAN+rVV10 relaxation of a clean slab (16 atoms): 395 s on 16 vCPUs (Intel Xeon).", "r²SCAN+rVV10 relaxation of whole layers, with the search for lower states, in the DFT code, 4 runs (17 to 18 atoms): 418 to 1,603 s each on 8 vCPUs (AMD EPYC, Intel Xeon).", "r²SCAN+rVV10 relaxation of whole layers from a shifted start, with no symmetry, in the DFT code, 4 runs (17 to 18 atoms): 123 to 422 s each on 8 vCPUs (AMD EPYC, Intel Xeon).", "PBEsol relaxation of a clean slab (16 atoms): 13 s on 16 vCPUs (AMD EPYC).", "PBEsol relaxation of whole layers, with the search for lower states, in the DFT code, 3 runs (17 to 19 atoms): 195 to 383 s each on 16 vCPUs (AMD EPYC, Intel Xeon).", "PBEsol relaxation of whole layers from a shifted start, with no symmetry, in the DFT code, 3 runs (17 to 19 atoms): 53 to 166 s each on 16 vCPUs (AMD EPYC, Intel Xeon).", "rev-vdW-DF2 relaxation of a clean slab (16 atoms): 37 s on 16 vCPUs (Intel Xeon).", "rev-vdW-DF2 relaxation of whole layers, with the search for lower states, in the DFT code, 3 runs (17 to 19 atoms): 253 to 392 s each on 16 vCPUs (Intel Xeon).", "rev-vdW-DF2 relaxation of whole layers from a shifted start, with no symmetry, in the DFT code, 3 runs (17 to 19 atoms): 58 to 179 s each on 16 vCPUs (AMD EPYC, Intel Xeon).", "RPBE relaxation of a clean slab (16 atoms): 23 s on 16 vCPUs (AMD EPYC).", "RPBE relaxation of whole layers, with the search for lower states, in the DFT code, 3 runs (17 to 19 atoms): 283 to 392 s each on 16 vCPUs (Intel Xeon).", "RPBE relaxation of whole layers from a shifted start, with no symmetry, in the DFT code, 3 runs (17 to 19 atoms): 121 to 273 s each on 16 vCPUs (Intel Xeon).", "r²SCAN+rVV10 relaxation of whole layers, with the search for lower states, in the DFT code, 3 runs (18 to 19 atoms): 520 to 812 s each on 16 vCPUs (AMD EPYC, Intel Xeon).", "r²SCAN+rVV10 relaxation of whole layers from a shifted start, with no symmetry, in the DFT code, 3 runs (19 atoms): 69 to 264 s each on 16 vCPUs (AMD EPYC, Intel Xeon).", "r²SCAN+rVV10 single point of a clean slab, with the search for lower states, in the DFT code (16 atoms): 161 s on 16 vCPUs (AMD EPYC).", "r²SCAN+rVV10 states of a free atom in the DFT code (1 atoms): 30 s on 8 vCPUs (AMD EPYC).", "r²SCAN+rVV10 relaxation of a bulk metal in the DFT code (1 atoms): 10 s on 8 vCPUs (AMD EPYC).", "PBEsol single point of a clean slab, with the search for lower states, in the DFT code (16 atoms): 175 s on 16 vCPUs (Intel Xeon).", "PBEsol states of a free atom in the DFT code (1 atoms): 11 s on 8 vCPUs (AMD EPYC).", "PBEsol relaxation of a bulk metal in the DFT code (1 atoms): 8 s on 8 vCPUs (AMD EPYC).", "rev-vdW-DF2 single point of a clean slab, with the search for lower states, in the DFT code (16 atoms): 163 s on 16 vCPUs (Intel Xeon).", "rev-vdW-DF2 states of a free atom in the DFT code (1 atoms): 20 s on 8 vCPUs (AMD EPYC).", "rev-vdW-DF2 relaxation of a bulk metal in the DFT code (1 atoms): 8 s on 8 vCPUs (AMD EPYC).", "RPBE single point of a clean slab, with the search for lower states, in the DFT code (16 atoms): 134 s on 16 vCPUs (AMD EPYC).", "RPBE states of a free atom in the DFT code (1 atoms): 12 s on 8 vCPUs (AMD EPYC).", "RPBE relaxation of a bulk metal in the DFT code (1 atoms): 8 s on 8 vCPUs (AMD EPYC)."]}